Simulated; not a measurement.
{"material": "P-3m1 Sb₂Te(0001) on Pm-3m SrTiO₃(110)", "family": "metals on semiconductors and insulators", "design": {"substrate": "SrTiO3", "film": "Sb2Te", "fit": 1}, "method": "One abrupt interface between two stoichiometric slabs in vacuum, at 0 K, with the film strained to the substrate. Indices are on the axes of each space group's standard setting. Each crystal was relaxed beforehand in r²SCAN+rVV10 in VASP. The learned potential PET-MAD ranked its faces and endings, and with D3 chose the arrangement, and but for magnetic metals and some other magnets set the film's thinning and inner displacements and each slab's far face, which DFT holds as they are. r²SCAN+rVV10 in our DFT code (PAW, 480 eV, dipole correction) relaxed up to 6 Å on each side of the interface, and the same atoms of each slab alone, for up to three pairs of endings. The values are those of the pair with the highest work of separation less the cost of its two cuts, which is the potential's less what the bare slabs gain in DFT. Band edges are those of the unstrained bulk crystals in HSE06, plus any spin–orbit shift from r²SCAN in VASP, lined up by the atoms' potentials in each slab's middle, and followed to the interface along any field there.", "check_against_measurements": {"summary": "The barriers were compared with published measurements on 249 pairs, whatever face was measured and with a pair's two barriers related by its measured gap, and were 0.45 eV off for electrons and 0.53 for holes (root mean square), with the largest misses on wide gaps. Their differences between two substrates under one metal beat predicting none, though for electrons only narrowly without the gaps of over 5 eV, but those between two metals on one substrate didn't: they were 0.44 eV off against 0.38, though 70% of those measured at 0.2 eV or more had the right sign. The works were compared with those of 62 pairs, mostly from liquid drops on ceramics or glass and then raised by 28% (the median by which the solid metals' calculated surface energies exceed their liquids' measured surface tensions), and were 0.76 J/m² too high on average, most of all on nitrides, SiC and diamond, and their differences were worse than predicting none (1.04 against 0.54 J/m²). The dipole is unchecked. Where two metals' barriers were calculated to differ by 0.65 eV or more, the measured difference was typically a third of that, so a ranking of metals is the calculation's, and may not hold in real contacts. The 25 electron barriers that were calculated at 0.6 eV or less, with 1.5 eV or more for holes, were 0.5 eV too low on average. About a fifth of the library was added after this comparison: most of its magnets, ordered alloys and semimetals, every crystal of over 24 atoms, and those with Pr, Nd or a noble gas. Eleven electron barriers with those metals, seven of them Cr's, were then 0.77 eV off, or 0.43 without Cr on BN, which was 2.2 eV too low. Three more were stopped unfinished.", "properties": {"electron barrier": {"bar": "missed, with an error in a change of substrate of 0.63 eV, against a bar of 0.40 and 1.31 for predicting no change", "least_change_taken_as_resolved": "0.65 eV"}, "hole barrier": {"bar": "missed, with an error in a change of substrate of 0.80 eV, against a bar of 0.40 and 1.71 for predicting no change", "least_change_taken_as_resolved": "0.8 eV"}}, "failed": {"a barrier's change between two metals on one substrate": "an error of 0.44 eV, against a bar of 0.40 and 0.38 for predicting no change", "work of separation": "an error in a change of 1.04 J/m², against a bar of 0.45 and 0.54 for predicting no change"}}, "known_limit": "Against measurements of liquid metals on crystals with a gap, this method's works of separation did worse than predicting no change. They are those of ideal, clean faces, and can be many times the measured ones, above all on diamond, SiC and nitrides.", "warnings": ["Nothing tests how far the two crystals would react in time, or whether this interface could be grown. Other faces, endings or oxygen contents can give very different values."], "caution": "Some of these results are doubtful; see the notes after them.", "substrate": {"formula": "SrTiO3", "space_group": "Pm-3m", "lattice_lengths_A": [3.902, 3.902, 3.902], "face": "(110)", "cells_in_the_ending": 1, "outer_planes_before_relaxing": "O, SrTiO at 1.4 Å, O₂ at 2.8 Å (the cut goes through a plane of O₂, and leaves it partly filled, with O)", "on_the_relaxed_bare_face": "each element's outermost atom lies at a depth of 0.0 Å for O, 1.0 Å for Ti and 1.0 Å for Sr", "hse06_gap_eV": 3.34, "r2scan_rvv10_gap_without_spin_orbit_coupling_eV": 2.27, "spin_orbit_coupling_included": true, "bare_ionisation_energy_eV": 7.17, "bare_electron_affinity_eV": 3.83}, "film": {"formula": "Sb2Te", "space_group": "P-3m1", "lattice_lengths_A": [4.316, 4.316, 17.768], "face": "(0001)", "cells_in_the_ending": 1, "outer_planes_before_relaxing": "Sb, Sb at 1.5 Å", "on_the_relaxed_bare_face": "each element's outermost atom lies at a depth of 0.0 Å for Sb and 7.6 Å for Te", "note": "The lattice lengths are the unstrained crystal's, and the bare levels the strained film's.", "bare_work_function_eV": 4.69}, "fit": "5 cells of Sb₂Te(0001) on 4 of SrTiO₃(110), with [1-100] along [001], in 86.1 Å² and 185 atoms; the film is strained by +4.4% and +2.3% in the plane and −5.1% along its normal", "values": {"electron_barrier_eV": 0.7, "hole_barrier_eV": 2.63, "work_of_separation_J_per_m2": 0.35, "shortest_distance_across_A": 3.11, "interface_dipole_eV": 0.16}, "standard_errors": {"electron_barrier_eV": 0.05, "hole_barrier_eV": 0.05, "interface_dipole_eV": 0.05}, "definitions": {"electron_barrier_eV": "The substrate's conduction edge less the Fermi level.", "hole_barrier_eV": "The Fermi level less the substrate's valence edge.", "work_of_separation_J_per_m2": "The energy to part the interface into two relaxed slabs, with the film still strained.", "shortest_distance_across_A": "The shortest distance between an atom of the substrate and one of the film.", "interface_dipole_eV": "How far joining raises the film's levels against the substrate's, from where a common vacuum level puts them.", "standard_errors": "Rough allowances for tied endings, a field in a slab, charge in r²SCAN's bands or a semimetal's gap on the k-mesh. They aren't statistical, and leave out the method's own error."}, "search": ["the learned potential PET-MAD, with D3's dispersion, relaxed 32 placings of 2 pairs of endings, and has a work of separation of 0.43 J/m² for this one", "SrTiO₃ ends, before relaxing and in one cell of its face, in O, SrTiO at 1.4 Å, O₂ at 2.8 Å (the cut goes through a plane of O₂, and leaves it partly filled, with O)", "Sb₂Te ends, before relaxing and in one cell of its face, in Sb, Sb at 1.5 Å"], "other_endings": ["in the same DFT with Sb₂Te ending in Te, Sb at 1.7 Å, which ranks 0.02 J/m² behind: electron barrier 1.00 eV, hole barrier 2.34 eV, dipole +0.04 eV and work of separation 0.33 J/m², with a bare work function of 4.87 eV for Sb₂Te and Te–O nearest across (its joined cell's furthest atom, of O, moved 0.40 Å)"], "bonding": "shortest distance across 3.11 Å (Sb–O, the film's atom first); contacts within 1.17 times their covalent radii and 0.7 Å of both atoms' shortest: Sb–Sr 3.5 per nm² at 3.55–3.90 Å", "structure": {"cell_A": [[-7.804, 0.0, 0.0], [-3.902, -11.036, 0.0], [0.0, 0.0, 50.4]], "symbols": "O Sr Ti O O O Sr Ti O O O Sr Ti O O O Sr Ti O O O Sr Ti O O O Sr Ti O O O Sr Ti O O O Sr Ti O O O Sr Ti O O O Sr Ti O O O Sr Ti O O O Sr Ti O O O Sr Ti O O O Sr Ti O O O Sr Ti O O O Sr Ti O O O Sr Ti O O O Sr Ti O O O Sr Ti O O O Sr Ti O O O Sr Ti O O O Sr Ti O O O Sr Ti O O O Sr Ti O O O Sr Ti O O O Sr Ti O O O Sr Ti O O O Sr Ti O O Te Sb Te Sb Te Sb Sb Sb Sb Te Sb Te Sb Te Sb Sb Sb Sb Te Sb Te Sb Te Sb Sb Sb Sb Te Sb Te Sb Te Sb Sb Sb Sb Te Sb Te Sb Te Sb Sb Sb Sb", "substrate_atoms": 140, "positions_from_the_learned_potential_A": [[-5.85, -1.08, 7.42], [-7.8, -5.44, 8.51], [-5.85, -2.48, 8.45], [-7.8, -2.92, 8.33], [-5.85, -4.32, 9.74], [-5.85, -1.55, 10.0], [-7.8, -2.72, 11.28], [-5.85, -5.45, 11.23], [-7.8, -5.54, 11.24], [-5.85, -1.38, 12.62], [-5.85, -4.14, 12.62], [-7.8, -5.52, 14.0], [-5.85, -2.76, 14.0], [-7.8, -2.76, 14.0], [-5.85, -4.14, 15.38], [-5.85, -1.38, 15.38], [-7.8, -2.76, 16.76], [-5.85, -5.52, 16.76], [-7.8, -5.52, 16.76], [-5.85, -1.38, 18.14], [-5.85, -4.14, 18.14], [-7.8, -5.52, 19.52], [-5.85, -2.76, 19.52], [-7.8, -2.76, 19.52], [-5.85, -4.11, 20.97], [-5.86, -1.36, 20.84], [-7.81, -2.76, 22.21], [-5.86, -5.48, 22.3], [-7.8, -5.58, 22.28], [-5.92, -1.62, 23.47], [-5.87, -4.4, 23.83], [-7.8, -5.53, 25.05], [-5.86, -2.58, 25.0], [-7.8, -2.98, 25.17], [-5.84, -1.21, 26.09], [-1.95, -1.08, 7.42], [-3.9, -5.44, 8.51], [-1.95, -2.48, 8.45], [-3.9, -2.92, 8.33], [-1.95, -4.32, 9.74], [-1.95, -1.55, 10.0], [-3.9, -2.72, 11.28], [-1.95, -5.45, 11.23], [-3.9, -5.54, 11.24], [-1.95, -1.38, 12.62], [-1.95, -4.14, 12.62], [-3.9, -5.52, 14.0], [-1.95, -2.76, 14.0], [-3.9, -2.76, 14.0], [-1.95, -4.14, 15.38], [-1.95, -1.38, 15.38], [-3.9, -2.76, 16.76], [-1.95, -5.52, 16.76], [-3.9, -5.52, 16.76], [-1.95, -1.38, 18.14], [-1.95, -4.14, 18.14], [-3.9, -5.52, 19.52], [-1.95, -2.76, 19.52], [-3.9, -2.76, 19.52], [-1.95, -4.12, 20.97], [-1.95, -1.36, 20.85], [-3.9, -2.75, 22.24], [-1.96, -5.48, 22.3], [-3.9, -5.56, 22.3], [-1.89, -1.61, 23.49], [-1.94, -4.4, 23.83], [-3.9, -5.49, 25.06], [-1.94, -2.59, 25.01], [-3.9, -2.92, 25.02], [-1.96, -1.23, 26.13], [-5.85, -6.6, 7.42], [-7.8, -10.96, 8.51], [-5.85, -8.0, 8.45], [-7.8, -8.43, 8.33], [-5.85, -9.83, 9.74], [-5.85, -7.07, 10.0], [-7.8, -8.24, 11.28], [-5.85, -10.97, 11.23], [-3.9, -0.02, 11.24], [-5.85, -6.9, 12.62], [-5.85, -9.66, 12.62], [-3.9, 0.0, 14.0], [-5.85, -8.28, 14.0], [-7.8, -8.28, 14.0], [-5.85, -9.66, 15.38], [-5.85, -6.9, 15.38], [-7.8, -8.28, 16.76], [-1.95, 0.0, 16.76], [-3.9, 0.0, 16.76], [-5.85, -6.9, 18.14], [-5.85, -9.66, 18.14], [-3.9, 0.0, 19.52], [-5.85, -8.28, 19.52], [-7.8, -8.28, 19.52], [-5.87, -9.63, 20.97], [-5.84, -6.88, 20.84], [-7.8, -8.27, 22.23], [-5.85, -11.0, 22.29], [-3.9, -0.09, 22.3], [-5.85, -7.14, 23.47], [-5.88, -9.92, 23.83], [-7.8, -11.03, 25.07], [-5.85, -8.11, 25.0], [-7.81, -8.45, 25.11], [-5.8, -6.75, 26.11], [-9.75, -6.6, 7.42], [-3.9, -10.96, 8.51], [-9.75, -8.0, 8.45], [-3.9, -8.43, 8.33], [-9.75, -9.83, 9.74], [-9.76, -7.07, 10.0], [-3.9, -8.24, 11.28], [-9.75, -10.97, 11.23], [-7.8, -0.02, 11.24], [-9.76, -6.9, 12.62], [-9.76, -9.66, 12.62], [0.0, 0.0, 14.0], [-9.76, -8.28, 14.0], [-3.9, -8.28, 14.0], [-9.76, -9.66, 15.38], [-9.76, -6.9, 15.38], [-3.9, -8.28, 16.76], [-5.85, 0.0, 16.76], [0.0, 0.0, 16.76], [-9.76, -6.9, 18.14], [-9.76, -9.66, 18.14], [0.0, 0.0, 19.52], [-9.76, -8.28, 19.52], [-3.9, -8.28, 19.52], [-9.74, -9.63, 20.97], [-9.76, -6.88, 20.84], [-3.9, -8.27, 22.22], [-9.74, -11.0, 22.3], [-7.81, -0.02, 22.28], [-9.76, -7.14, 23.48], [-9.74, -9.93, 23.83], [-7.81, -0.0, 25.01], [-9.76, -8.1, 25.01], [-3.9, -8.52, 25.07], [-9.8, -6.73, 26.11], [-2.58, -5.92, 42.98], [-9.07, -8.12, 41.37], [-7.76, -5.92, 39.48], [-2.52, -5.92, 37.62], [-9.02, -8.12, 36.01], [-7.73, -5.92, 33.64], [-2.52, -5.91, 32.2], [-9.02, -8.11, 29.97], [-7.69, -5.89, 28.58], [-6.49, -8.12, 42.98], [-5.17, -10.33, 41.37], [-3.85, -8.12, 39.48], [-6.42, -8.12, 37.62], [-5.12, -10.33, 36.01], [-3.83, -8.13, 33.64], [-6.42, -8.13, 32.2], [-5.1, -10.33, 29.98], [-3.79, -8.13, 28.5], [-2.58, -1.5, 42.98], [-9.07, -3.71, 41.37], [-7.76, -1.5, 39.48], [-2.52, -1.5, 37.62], [-9.02, -3.71, 36.01], [-7.73, -1.51, 33.64], [-2.52, -1.5, 32.2], [-9.03, -3.69, 29.99], [-7.7, -1.51, 28.5], [-10.39, -10.33, 42.98], [-5.17, -1.5, 41.37], [-7.76, -10.33, 39.48], [-10.32, -10.33, 37.62], [-5.12, -1.5, 36.01], [-7.73, -10.33, 33.64], [-10.32, -10.34, 32.2], [-5.11, -1.51, 29.94], [-7.7, -10.31, 28.57], [-6.49, -3.71, 42.98], [-5.17, -5.91, 41.37], [-3.85, -3.71, 39.48], [-6.42, -3.71, 37.62], [-5.12, -5.92, 36.01], [-3.83, -3.71, 33.64], [-6.42, -3.72, 32.2], [-5.08, -5.92, 29.98], [-3.79, -3.73, 28.53]], "relaxed_positions_A": [[-5.85, -1.08, 7.42], [-7.8, -5.44, 8.51], [-5.85, -2.48, 8.45], [-7.8, -2.92, 8.33], [-5.85, -4.32, 9.74], [-5.85, -1.55, 10.0], [-7.8, -2.72, 11.28], [-5.85, -5.45, 11.23], [-7.8, -5.54, 11.24], [-5.85, -1.38, 12.62], [-5.85, -4.14, 12.62], [-7.8, -5.52, 14.0], [-5.85, -2.76, 14.0], [-7.8, -2.76, 14.0], [-5.85, -4.14, 15.38], [-5.85, -1.38, 15.38], [-7.8, -2.76, 16.76], [-5.85, -5.52, 16.76], [-7.8, -5.52, 16.76], [-5.85, -1.38, 18.14], [-5.85, -4.14, 18.14], [-7.8, -5.52, 19.52], [-5.85, -2.76, 19.52], [-7.8, -2.76, 19.52], [-5.85, -4.12, 20.97], [-5.86, -1.36, 20.83], [-7.81, -2.78, 22.22], [-5.85, -5.49, 22.29], [-7.8, -5.57, 22.27], [-5.92, -1.62, 23.46], [-5.87, -4.4, 23.82], [-7.8, -5.53, 25.05], [-5.86, -2.57, 25.0], [-7.8, -2.98, 25.16], [-5.84, -1.19, 26.07], [-1.95, -1.08, 7.42], [-3.9, -5.44, 8.51], [-1.95, -2.48, 8.45], [-3.9, -2.92, 8.33], [-1.95, -4.32, 9.74], [-1.95, -1.55, 10.0], [-3.9, -2.72, 11.28], [-1.95, -5.45, 11.23], [-3.9, -5.54, 11.24], [-1.95, -1.38, 12.62], [-1.95, -4.14, 12.62], [-3.9, -5.52, 14.0], [-1.95, -2.76, 14.0], [-3.9, -2.76, 14.0], [-1.95, -4.14, 15.38], [-1.95, -1.38, 15.38], [-3.9, -2.76, 16.76], [-1.95, -5.52, 16.76], [-3.9, -5.52, 16.76], [-1.95, -1.38, 18.14], [-1.95, -4.14, 18.14], [-3.9, -5.52, 19.52], [-1.95, -2.76, 19.52], [-3.9, -2.76, 19.52], [-1.95, -4.12, 20.97], [-1.95, -1.36, 20.84], [-3.9, -2.76, 22.25], [-1.95, -5.49, 22.3], [-3.9, -5.56, 22.29], [-1.89, -1.61, 23.48], [-1.94, -4.4, 23.82], [-3.9, -5.49, 25.05], [-1.94, -2.58, 25.01], [-3.9, -2.92, 25.01], [-1.96, -1.2, 26.1], [-5.85, -6.6, 7.42], [-7.8, -10.96, 8.51], [-5.85, -8.0, 8.45], [-7.8, -8.43, 8.33], [-5.85, -9.83, 9.74], [-5.85, -7.07, 10.0], [-7.8, -8.24, 11.28], [-5.85, -10.97, 11.23], [-3.9, -0.02, 11.24], [-5.85, -6.9, 12.62], [-5.85, -9.66, 12.62], [-3.9, 0.0, 14.0], [-5.85, -8.28, 14.0], [-7.8, -8.28, 14.0], [-5.85, -9.66, 15.38], [-5.85, -6.9, 15.38], [-7.8, -8.28, 16.76], [-1.95, 0.0, 16.76], [-3.9, 0.0, 16.76], [-5.85, -6.9, 18.14], [-5.85, -9.66, 18.14], [-3.9, 0.0, 19.52], [-5.85, -8.28, 19.52], [-7.8, -8.28, 19.52], [-5.87, -9.64, 20.97], [-5.85, -6.88, 20.84], [-7.8, -8.28, 22.24], [-5.85, -11.01, 22.29], [-3.9, -0.08, 22.29], [-5.85, -7.14, 23.47], [-5.87, -9.91, 23.82], [-7.8, -11.03, 25.06], [-5.85, -8.1, 25.0], [-7.81, -8.45, 25.09], [-5.81, -6.72, 26.09], [-9.75, -6.6, 7.42], [-3.9, -10.96, 8.51], [-9.75, -8.0, 8.45], [-3.9, -8.43, 8.33], [-9.75, -9.83, 9.74], [-9.76, -7.07, 10.0], [-3.9, -8.24, 11.28], [-9.75, -10.97, 11.23], [-7.8, -0.02, 11.24], [-9.76, -6.9, 12.62], [-9.76, -9.66, 12.62], [0.0, 0.0, 14.0], [-9.76, -8.28, 14.0], [-3.9, -8.28, 14.0], [-9.76, -9.66, 15.38], [-9.76, -6.9, 15.38], [-3.9, -8.28, 16.76], [-5.85, 0.0, 16.76], [0.0, 0.0, 16.76], [-9.76, -6.9, 18.14], [-9.76, -9.66, 18.14], [0.0, 0.0, 19.52], [-9.76, -8.28, 19.52], [-3.9, -8.28, 19.52], [-9.74, -9.63, 20.97], [-9.76, -6.88, 20.84], [-3.9, -8.28, 22.23], [-9.75, -11.01, 22.29], [-7.81, -0.01, 22.26], [-9.75, -7.13, 23.47], [-9.74, -9.92, 23.82], [-7.81, -0.0, 25.02], [-9.76, -8.09, 25.01], [-3.9, -8.5, 25.06], [-9.79, -6.71, 26.09], [-2.56, -5.92, 43.05], [-9.05, -8.12, 41.45], [-7.74, -5.92, 39.55], [-2.5, -5.92, 37.7], [-9.0, -8.13, 36.08], [-7.71, -5.92, 33.72], [-2.51, -5.91, 32.26], [-9.02, -8.11, 30.01], [-7.71, -5.88, 28.58], [-6.47, -8.13, 43.05], [-5.15, -10.33, 41.45], [-3.83, -8.13, 39.55], [-6.4, -8.13, 37.7], [-5.1, -10.34, 36.08], [-3.81, -8.13, 33.72], [-6.41, -8.14, 32.26], [-5.11, -10.33, 30.03], [-3.81, -8.14, 28.53], [-2.56, -1.51, 43.05], [-9.05, -3.71, 41.45], [-7.74, -1.5, 39.55], [-2.5, -1.5, 37.7], [-9.0, -3.71, 36.08], [-7.71, -1.51, 33.72], [-2.51, -1.51, 32.25], [-9.03, -3.69, 30.03], [-7.72, -1.49, 28.52], [-10.37, -10.34, 43.05], [-5.15, -1.5, 41.45], [-7.74, -10.33, 39.55], [-10.31, -10.33, 37.7], [-5.1, -1.51, 36.08], [-7.71, -10.34, 33.72], [-10.31, -10.34, 32.26], [-5.12, -1.5, 29.98], [-7.7, -10.31, 28.57], [-6.47, -3.71, 43.05], [-5.15, -5.92, 41.45], [-3.83, -3.71, 39.55], [-6.4, -3.71, 37.7], [-5.1, -5.92, 36.08], [-3.81, -3.72, 33.72], [-6.4, -3.72, 32.26], [-5.11, -5.92, 30.01], [-3.81, -3.73, 28.54]], "largest_force_eV_per_A": 0.019}, "notes_on_the_results": {"warnings": ["SrTiO₃'s bare levels, and so the dipole, are those of its partly filled plane, and may be far from a real surface's. So may the line-up, where the crystals hardly bond.", "Sb₂Te has few states at its Fermi level, which its faces, strain or doping can therefore move, and it's calculated without spin–orbit coupling. On this k-mesh its slab shows a gap of 0.10 eV, within which that level is unsure, and the standard errors allow half of it."]}, "run_times": ["structure search with the learned potential PET-MAD and D3 (185 atoms): 317 s on 16 vCPUs (Intel Xeon).", "r²SCAN+rVV10 potentials and edges of a bulk crystal in our DFT code (5 atoms): 4 s on 16 vCPUs (AMD EPYC).", "HSE06 band edges of a bulk crystal in our DFT code (5 atoms): 5 s on 16 vCPUs (Intel Xeon).", "r²SCAN+rVV10 relaxation of a slab in our DFT code, 5 runs (45 to 185 atoms): 42 to 1,214 s each on 16 vCPUs (AMD EPYC).", "r²SCAN+rVV10 single point of a slab in our DFT code, 3 runs (140 to 185 atoms): 165 to 1,453 s each on 60 vCPUs (AMD EPYC, Intel Xeon).", "r²SCAN+rVV10 single point of a slab in our DFT code, 2 runs (45 atoms): 74 to 115 s each on 16 vCPUs (AMD EPYC, Intel Xeon)."]}